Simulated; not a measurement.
{"formula": "RbGdBeF6", "space_group": "P2_1/m", "property": "magnetic ground state among collinear orders", "method": {"name": "r²SCAN", "program": "dft", "known_error": "On compounds whose moments are Gd's in our tests, it told rightly whether a magnet has a net moment or is an antiferromagnet in 74 of 88, and gave a net moment to 14 of the 68 antiferromagnets. Its competing phases and elements may have used any of our builds. Put on one zero, their energies agreed within 0.13 meV per atom in nine of ten, but about one magnetic run in fifty ended in another state."}, "notes": ["The moments are spins alone, and a site's is that within a sphere whose radius is about 0.4 of its atom's shortest bond.", "The gap of a halide in r²SCAN is typically 25 to 35% too narrow, by our tests."], "caution": "Some of these results are doubtful; see the notes after them.", "values": {"magnetic_order": "ferromagnetic", "kind_of_order_is_decided_in_this_method": false, "net_moment_μB_per_formula_unit": 7.0, "magnetisation_T": 0.64, "site_moments_μB": {"Gd": 6.87}}, "structure": {"cell": {"a": 6.457, "b": 5.927, "c": 7.236, "beta": 113.41}, "sites": [["Rb", "2e", 0.0815, 0.25, 0.218], ["Gd", "2e", 0.3896, 0.25, 0.8195], ["Be", "2e", 0.7673, 0.25, 0.5341], ["F", "2e", 0.5652, 0.25, 0.5949], ["F", "2e", 0.9901, 0.25, 0.7273], ["F", "4f", 0.2372, 0.5391, 0.5945], ["F", "4f", 0.3185, 0.5018, 0.0305]], "relaxed_in": "r²SCAN", "starting_structure": "a guess, made by putting other elements into another crystal's structure, and relaxing or resizing it with learned potentials"}, "ground_state": {"method": "r²SCAN", "program": "dft", "energy_above_hull_meV_per_atom": 0}, "notes_on_the_results": {"notes": ["The lowest orders that were compared lie within 1 meV per magnetic atom of each other, so in this method the crystal would order only below about 10 K, if at all, unless other pairs of spins couple more strongly.", "The magnetic order is undecided, since the lowest states are too close to rank with confidence. One of them has opposed spins and no net moment, and the values are for another.", "This is the lowest state found from 12 collinear starts. The gap depends on the order: in r²SCAN and on the same k-points, another state, with opposed spins and no net moment, has a gap that is 0.07 eV wider."]}}